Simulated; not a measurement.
{"formula": "Ta3CoGa2C", "space_group": "Fd-3m", "property": "orbital make-up of the electronic states", "method": {"name": "r²SCAN, with Löwdin's projections of the states", "program": "our DFT code", "known_error": "In our tests on 61 crystals, our DFT code and VASP agreed within 0.05 eV on a centre and 1 point on a share nine times in ten, but another choice of orbitals often changes a share by 10 to 60% of itself, and typically moves a centre by 0.1 eV, or by 0.3 for an early metal's d and 0.7 for a metal's p."}, "notes": ["Our DFT code projects the states on free atoms' orbitals, made orthogonal by Löwdin's method, and our own script averages over energy, so counts and shares are approximate.", "A shell's centre is the mean energy of the middle 80% of its filled states, over all its element's atoms, and its marks are the means around their 10% and 90% points. Its count includes its share of the bonds, so a formally empty shell has one too.", "Energies are from the Fermi level, and states are counted down to −12 eV, or −17 for Ta 5d, Ga 4s, Ga 4p and C 2p. A shell may have gaps between its marks, so its centre is a mean and needn't be a level. Weight in a distant band can pull a mark far out, and the centre too.", "Densities of states are of both spins, and are converged to about 5%, except beside narrow peaks and in dips. Those at the Fermi level are averaged over about 0.1 eV, so beside a steep edge they take in its tail.", "The rest of the states lies in shells that aren't named, such as most elements' outer s, or in no orbital, as between the atoms. Most metals' empty p shells aren't projected on, so their neighbours' counts and shares take in part of that weight.", "These states are calculated without spin–orbit coupling, which would split Ta 5d."], "caution": "The crystal's structure or ground state is in some doubt; see the notes after the results.", "structure": {"origin_choice": 2, "cell": {"a": 11.503}, "sites": [["Ta", "48f", 0.4349, 0.125, 0.125], ["Co", "16c", 0, 0, 0], ["Ga", "32e", 0.2079, 0.2079, 0.2079], ["C", "16d", 0.5, 0.5, 0.5]], "relaxed_in": "r²SCAN", "starting_structure": "a guess, made by putting other elements into another crystal's structure, and relaxing or resizing it with learned potentials"}, "values": {"filled_shells": {"Ta 5d": {"electrons_per_atom": 3.9, "centre_eV": -3.23, "lower_mark_eV": -7.7, "upper_mark_eV": -0.9}, "Co 3d": {"electrons_per_atom": 7.9, "centre_eV": -1.86, "lower_mark_eV": -3.4, "upper_mark_eV": -0.7}, "Ga 4s": {"electrons_per_atom": 1.0, "centre_eV": -7.73, "lower_mark_eV": -10.6, "upper_mark_eV": -4.1}, "Ga 4p": {"electrons_per_atom": 2.5, "centre_eV": -3.9, "lower_mark_eV": -8.4, "upper_mark_eV": -1.3}, "C 2p": {"electrons_per_atom": 3.3, "centre_eV": -5.01, "lower_mark_eV": -7.0, "upper_mark_eV": -3.0}}, "states_at_the_fermi_level_per_eV_per_atom": 0.37, "mean_states_per_eV_per_atom_in_ranges_from_the_fermi_level": {"−1.5 to 0 eV": 0.59, "−0.3 to 0 eV": 0.39, "0 to 0.3 eV": 0.46, "0 to 1.5 eV": 0.48}, "shares_at_the_fermi_level_percent": {"Ta 5d": 52, "Co 3d": 35, "Ga 4p": 5, "C 2p": 4, "Ga 4s": 1, "the rest": 4}, "states_at_the_fermi_level_per_eV_per_atom_of_its_element": {"Ta 5d": 0.45, "Co 3d": 0.89, "Ga 4s": 0.007, "Ga 4p": 0.065, "C 2p": 0.096}}, "ground_state": {"method": "r²SCAN", "program": "our DFT code", "energy_above_hull_meV_per_atom": 0, "magnetic_order": "antiferromagnetic", "kind_of_order_is_decided_in_this_method": false}, "notes_on_the_results": {"notes": ["Within 1.5 eV of the Fermi level the density of states, per eV and atom and averaged over about 0.1 eV, is highest (1.04) at −1.40 eV. It stays above half of that from −2.93 to −0.73 eV, which reaches beyond those 1.5 eV. Within 1.5 eV of the Fermi level it is lowest (0.25) at −0.55 eV.", "The remaining notes are on the crystal's structure and ground state.", "The magnetic order is undecided, since the lowest states are too close to rank with confidence. Only some starts reach its moments, and DFT often gives such a metal moments that the real one lacks, so this one's may not be real."]}, "run_times": {"this_property": ["Our DFT code, r²SCAN single point with density of states (28 atoms, 6×6×6 k-mesh, 10×10×10 k-mesh for the density of states, spin-polarised): 11 min on 16 vCPUs (Intel Xeon)."]}}